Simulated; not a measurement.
{"property": "wetting of a surface by a metal: the energies of its first pseudomorphic layers", "metal": "Mg", "substrate": "W(100)", "series": ["Whole layers on W(100), by the metal", "Whole layers of Mg, by the substrate"], "slab": "The slab was cut from the bulk crystal, and its lowest 2 atoms are held. Its cell has 10 atoms.", "method": "Plane-wave PAW DFT, with a dipole correction, a 15×15 k-mesh and 0.15 eV of Gaussian smearing, from which the energies are extrapolated to none. r²SCAN+rVV10 (cutoff 450 eV) chose the structures. PBEsol (420 eV), rev-vdW-DF2 (420 eV) and RPBE (420 eV) relaxed those again wherever they give a value, with no wider search. Each of these has its own lattice constant. In the DFT code each final energy had a search for lower electronic states with collinear spins, which doesn't try every magnetic order. There is no spin–orbit, zero-point or thermal term, and no vibrations were calculated. The free atom is in each method's lowest state, which needn't be the real atom's.", "search": "Each layer has one atom in the face's smallest cell. It was relaxed from each deep hollow of the best stack so far. Each method then relaxed the best again from a shifted start with no symmetry, while the other places may be saddles. The buried layer began as the first, with its atom and the substrate's top one swapped. The face's smallest cell allows nothing with a longer period, such as a slightly denser or looser layer, a dislocation, a ripple, or an alloy or antiferromagnetic order within a layer, any of which could lie lower. The clean face is unreconstructed too, which favours wetting where the real one reconstructs.", "definitions": "A layer's energy is the best stack's with it less the best without it, for each atom, over the unstrained bulk metal. If the first is negative, a whole layer is lower than large islands on this bare surface, so the metal wets it in equilibrium. If it's positive, this pseudomorphic layer alone doesn't wet.", "known_errors": "This method missed our own mark against measurements. In r²SCAN+rVV10 the first layer's sign gave the observed growth in 29 of 35 pairs, and wrongly said 'wets' in 1 and 'does not wet' in 5, while guessing that metals alone are wetted gets 29. Most of the latter misses are cobalt's. Real growth needn't be in equilibrium, and no nitride or carbide was among those pairs. On twelve of their own faces, metals' layers, which should be zero, were within 0.04 eV of it (about 1% of their cohesive energies). The smallest cell can hold a layer that isn't stable. Growing a stack layer by layer can miss a lower one. ", "doubts": ["Some of these results are doubtful; see the notes after them."], "layers'_energies_over_the_bulk_metal_eV": {"layer 1": {"r²SCAN+rVV10": -1.46, "PBEsol": -1.37, "rev-vdW-DF2": -1.33, "RPBE": -1.21}, "layer 2": {"r²SCAN+rVV10": 0.01, "PBEsol": 0.02, "rev-vdW-DF2": 0.0, "RPBE": 0.03}, "layer 3": {"r²SCAN+rVV10": 0.04, "PBEsol": 0.04, "rev-vdW-DF2": 0.04, "RPBE": 0.05}}, "agreement_on_the_sign": {"layer 1": "all 4 methods agree", "layer 2": "too close to tell, as a value is within 0.04 eV of zero", "layer 3": "too close to tell, as a value is within 0.04 eV of zero"}, "first_layer's_change_of_the_surface_energy_J_per_m2": {"r²SCAN+rVV10": -2.34, "PBEsol": -2.2, "rev-vdW-DF2": -2.12, "RPBE": -1.9}, "first_layer's_binding_against_free_atoms_eV": {"r²SCAN+rVV10": 3.28, "PBEsol": 3.08, "rev-vdW-DF2": 2.7, "RPBE": 2.55}, "first_layer_buried_under_the_substrate's_top_layer_over_lying_on_it_eV": {"r²SCAN+rVV10": 3.75, "PBEsol": 3.64, "rev-vdW-DF2": 3.47, "RPBE": 3.4}, "free_atom's_unpaired_electrons": {"r²SCAN+rVV10": 0.0, "PBEsol": 0.0, "rev-vdW-DF2": 0.0, "RPBE": 0.0}, "bulk_metal_cohesive_energy_eV": {"r²SCAN+rVV10": 1.82, "PBEsol": 1.72, "rev-vdW-DF2": 1.37, "RPBE": 1.33}, "in_r²SCAN+rVV10": {"surface_cell_ang": [[3.162, 0.0], [0.0, 3.162]], "bulk_metal": "hcp, with a = 3.177 Å and c = 5.141 Å", "principal_strains_of_the_layers_percent": {"against fcc (100) at the same volume per atom": [-0.2, -0.2]}, "clean_slab": {"work_function_eV": 4.2}, "with 1 layer": {"neighbours_beneath_from_the_first_layer_up": ["4 W at 2.85 Å and 1 W at 3.26 Å, and straight above W at a depth of 3.26 Å"], "bader_charges_from_the_first_layer_up_e": [1.35], "Hirshfeld_moments_from_the_first_layer_up_muB": [0.0], "work_function_eV": 3.14, "atoms_ang": ["W 0.000 0.000 2.000", "W 1.581 1.581 3.581", "W 0.000 0.000 5.152", "W 1.581 1.581 6.735", "W 0.000 0.000 8.308", "W 1.581 1.581 9.892", "W 0.000 0.000 11.470", "W 1.581 1.581 13.042", "W 0.000 0.000 14.638", "W 1.581 1.581 16.123", "Mg 3.162 3.162 17.895"]}, "with 2 layers": {"neighbours_beneath_from_the_first_layer_up": ["4 W at 2.85 Å and 1 W at 3.25 Å, and straight above W at a depth of 3.25 Å", "4 Mg at 3.06 Å, and straight above W at a depth of 3.87 Å"], "Hirshfeld_moments_from_the_first_layer_up_muB": [0.0, 0.0], "work_function_eV": 3.5, "atoms_ang": ["W 0.000 0.000 2.000", "W 1.581 1.581 3.581", "W 0.000 0.000 5.152", "W 1.581 1.581 6.737", "W 0.000 0.000 8.310", "W 1.581 1.581 9.895", "W 0.000 0.000 11.473", "W 1.581 1.581 13.044", "W 0.000 0.000 14.644", "W 1.581 1.581 16.115", "Mg 3.162 3.162 17.890", "Mg 4.742 4.742 19.985"]}, "with 3 layers": {"neighbours_beneath_from_the_first_layer_up": ["4 W at 2.85 Å and 1 W at 3.24 Å, and straight above W at a depth of 3.24 Å", "4 Mg at 3.07 Å, and straight above W at a depth of 3.87 Å", "4 Mg at 3.12 Å, and straight above Mg at a depth of 4.29 Å"], "Hirshfeld_moments_from_the_first_layer_up_muB": [0.0, 0.0, 0.0], "work_function_eV": 3.62, "atoms_ang": ["W 0.000 0.000 2.000", "W 1.581 1.581 3.581", "W 0.000 0.000 5.151", "W 1.581 1.581 6.737", "W 0.000 0.000 8.310", "W 1.581 1.581 9.895", "W 0.000 0.000 11.474", "W 1.581 1.581 13.042", "W 0.000 0.000 14.644", "W 1.581 1.581 16.114", "Mg 3.162 3.162 17.882", "Mg 4.742 4.742 19.985", "Mg 6.323 6.323 22.167"]}, "with the buried layer": {"top_atoms_ang": ["W 1.581 1.581 13.078", "W 0.000 0.000 14.548", "Mg 1.581 1.581 16.184", "W 3.162 3.162 17.791"]}}, "notes_on_the_results": {"doubts": ["The clean slab is magnetic in r²SCAN+rVV10, which may be an artefact, and the energies there include whatever of that magnetism the metal quenches."]}, "run_times": ["r²SCAN+rVV10 relaxation of a bulk metal in the DFT code, 2 runs (1 to 2 atoms): 9 to 15 s each on 8 vCPUs (AMD EPYC).", "r²SCAN+rVV10 relaxation of a clean slab (10 atoms): 188 s on 16 vCPUs (AMD EPYC).", "r²SCAN+rVV10 relaxation of whole layers, with the search for lower states, in the DFT code, 4 runs (11 to 13 atoms): 215 to 442 s each on 8 vCPUs (AMD EPYC).", "r²SCAN+rVV10 relaxation of whole layers from a shifted start, with no symmetry, in the DFT code, 8 runs (11 to 13 atoms): 149 to 283 s each on 8 vCPUs (AMD EPYC).", "PBEsol relaxation of a bulk metal in the DFT code, 2 runs (1 to 2 atoms): 7 to 8 s each on 8 vCPUs (AMD EPYC).", "PBEsol relaxation of a clean slab (10 atoms): 10 s on 16 vCPUs (AMD EPYC).", "PBEsol relaxation of whole layers, with the search for lower states, in the DFT code, 4 runs (11 to 13 atoms): 111 to 149 s each on 8 vCPUs (AMD EPYC).", "PBEsol relaxation of whole layers from a shifted start, with no symmetry, in the DFT code, 4 runs (11 to 13 atoms): 54 to 70 s each on 8 vCPUs (AMD EPYC).", "rev-vdW-DF2 relaxation of a bulk metal in the DFT code, 2 runs (1 to 2 atoms): 12 to 13 s each on 8 vCPUs (AMD EPYC).", "rev-vdW-DF2 relaxation of a clean slab (10 atoms): 11 s on 16 vCPUs (AMD EPYC).", "rev-vdW-DF2 relaxation of whole layers, with the search for lower states, in the DFT code, 4 runs (11 to 13 atoms): 81 to 119 s each on 8 vCPUs (AMD EPYC).", "rev-vdW-DF2 relaxation of whole layers from a shifted start, with no symmetry, in the DFT code, 4 runs (11 to 13 atoms): 55 to 84 s each on 8 vCPUs (AMD EPYC).", "RPBE relaxation of a bulk metal in the DFT code, 2 runs (1 to 2 atoms): 7 s each on 8 vCPUs (AMD EPYC).", "RPBE relaxation of a clean slab (10 atoms): 12 s on 16 vCPUs (AMD EPYC).", "RPBE relaxation of whole layers, with the search for lower states, in the DFT code, 4 runs (11 to 13 atoms): 134 to 195 s each on 8 vCPUs (AMD EPYC).", "RPBE relaxation of whole layers from a shifted start, with no symmetry, in the DFT code, 4 runs (11 to 13 atoms): 45 to 77 s each on 8 vCPUs (AMD EPYC).", "r²SCAN+rVV10 single point of a clean slab, with the search for lower states, in the DFT code (10 atoms): 193 s on 16 vCPUs (AMD EPYC).", "r²SCAN+rVV10 states of a free atom in the DFT code (1 atoms): 36 s on 8 vCPUs (AMD EPYC).", "PBEsol single point of a clean slab, with the search for lower states, in the DFT code (10 atoms): 49 s on 16 vCPUs (AMD EPYC).", "PBEsol states of a free atom in the DFT code (1 atoms): 6 s on 8 vCPUs (AMD EPYC).", "rev-vdW-DF2 single point of a clean slab, with the search for lower states, in the DFT code (10 atoms): 43 s on 16 vCPUs (AMD EPYC).", "rev-vdW-DF2 states of a free atom in the DFT code (1 atoms): 15 s on 8 vCPUs (AMD EPYC).", "RPBE single point of a clean slab, with the search for lower states, in the DFT code (10 atoms): 49 s on 16 vCPUs (AMD EPYC).", "RPBE states of a free atom in the DFT code (1 atoms): 7 s on 8 vCPUs (AMD EPYC)."]}